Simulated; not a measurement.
{"formula": "Y2O(CN2)2", "space_group": "C2/c", "property": "lattice thermal conductivity", "of": {"temperature_K": 300}, "method": {"name": "the phonons' Boltzmann equation with three-phonon, four-phonon and isotope scattering, and wave-like tunnelling between branches, on forces from r²SCAN", "program": "The DFT code, phono3py 4.13 and FourPhonon 1.3, with our own scripts for the force constants", "known_error": "In our test of r²SCAN near 300 K on 44 crystals that are bonded in three dimensions, it lay typically 13% above single crystals' measured values and 50% above polycrystals', and one in ten was off by a factor of 2."}, "notes": ["The crystal is taken as perfectly ordered, and any mixing of its elements on one kind of site, as in a solid solution, would usually lower the conductivity, and greatly if their masses differ widely.", "The conductivity is a mean over directions, for the perfect lattice as it is at 0 K, whether or not that survives to this temperature.", "The force constants were fitted to the forces in 78 randomly displaced supercells, with Born charges found by perturbation theory with r²SCAN.", "The strongest bonds set the cubic forces' share, which says little of a loosely held atom.", "The carriers' medians are weighted by the heat that each mode carries, and that of the free path needn't be the product of the other two. These medians follow whichever modes still carry the heat, so more scattering can raise them.", "Branches are counted from the lowest at each wavevector.", "The phonons' mesh has 378 wavevectors, and a listed mode's share of the heat is that of all its equivalent wavevectors together. The modes nearest Γ also stand for the longer waves that the mesh misses, so their shares, and those of the lowest frequencies, depend on the mesh.", "Tunnelling between branches is in the conductivity, and is left out of the shares of the heat and of the medians.", "Wavevectors q are in the reciprocal axes of the conventional cell.", "The remaining notes are on the crystal's structure and ground state.", "The gap in r²SCAN is typically 20 to 30% too narrow, by our tests."], "structure": {"cell": {"a": 12.813, "b": 5.879, "c": 5.833, "beta": 104.06}, "sites": [["Y", "8f", 0.0994, 0.2126, 0.0754], ["C", "8f", 0.1537, 0.2782, 0.6091], ["O", "4e", 0, 0.9694, 0.25], ["N", "8f", 0.0927, 0.3904, 0.4553], ["N", "8f", 0.2096, 0.1583, 0.7619]], "relaxed_in": "r²SCAN", "starting_structure": "a guess, made by putting other elements into another crystal's structure, and relaxing or resizing it with learned potentials"}, "values": {"conductivity_W_per_m_K": 4.6, "conductivity_by_axis_W_per_m_K": {"a": 4.1, "b": 4.3, "c": 5.3}, "isotopically_pure_conductivity_W_per_m_K": 4.6, "conductivity_in_100_nm_grains_W_per_m_K": 3.4, "conductivity_by_axis_within_one_100_nm_grain_W_per_m_K": {"a": 3.2, "b": 3.2, "c": 3.7}, "frequency_below_which_heat_is_carried_in_100_nm_grains_cm-1": {"50%": 84, "90%": 230}, "percent_of_heat_by_the_lowest_three_branches_in_100_nm_grains": 70, "lattice_thermal_diffusivity_mm2_per_s": 1.9, "isochoric_heat_capacity_MJ_per_m3_K": 2.37, "heat_carriers": {"median_free_path_nm": 29, "median_speed_km_per_s": 3.4, "median_lifetime_ps": 7.0, "percent_of_heat_capacity_that_carries_half_the_heat": 0.76}, "frequency_below_which_heat_is_carried_cm-1": {"50%": 70, "90%": 198}, "percent_of_heat_by_frequency_cm-1": {"0 to 50": 30, "50 to 100": 42, "100 to 150": 13, "150 to 200": 6, "200 to 250": 4, "250 to 300": 2, "over 300": 4}, "percent_of_heat_by_branch": {"1": 25, "2": 27, "3": 26, "4": 2, "5": 1, "6": 1, "7 to 54": 17}, "modes_that_carry_the_most_heat": [{"branch": 3, "at": "q = (0, 0, 1/9)", "equivalent_wavevectors": 2, "frequency_cm-1": 46, "speed_km_per_s": 6.9, "lifetime_ps": 34, "percent_of_heat": 5.6}, {"branch": 2, "at": "q = (0, 1/7, 1/9)", "equivalent_wavevectors": 4, "frequency_cm-1": 40, "speed_km_per_s": 3.7, "lifetime_ps": 33, "percent_of_heat": 3.5}, {"branch": 3, "at": "q = (0, 1/7, 1/9)", "equivalent_wavevectors": 4, "frequency_cm-1": 70, "speed_km_per_s": 6.3, "lifetime_ps": 9.1, "percent_of_heat": 2.7}, {"branch": 3, "at": "q = (0, 1/7, 0)", "equivalent_wavevectors": 2, "frequency_cm-1": 55, "speed_km_per_s": 6.5, "lifetime_ps": 13, "percent_of_heat": 2.6}, {"branch": 1, "at": "q = (0, 0, 1/9)", "equivalent_wavevectors": 2, "frequency_cm-1": 24, "speed_km_per_s": 3.6, "lifetime_ps": 53, "percent_of_heat": 2.4}, {"branch": 3, "at": "q = (1/3, 0, 0)", "equivalent_wavevectors": 2, "frequency_cm-1": 62, "speed_km_per_s": 6.7, "lifetime_ps": 9.6, "percent_of_heat": 2.1}, {"branch": 3, "at": "q = (1/3, 1/7, −1/9)", "equivalent_wavevectors": 4, "frequency_cm-1": 79, "speed_km_per_s": 5.8, "lifetime_ps": 7.2, "percent_of_heat": 1.8}, {"branch": 2, "at": "q = (0, 0, 1/9)", "equivalent_wavevectors": 2, "frequency_cm-1": 24, "speed_km_per_s": 3.8, "lifetime_ps": 36, "percent_of_heat": 1.7}], "heat_capacity_weighted_anharmonic_linewidth_percent_of_frequency": 2.0, "cubic_forces_at_classical_thermal_displacements_percent_of_harmonic": 15, "four_phonon_percent_of_heat_carrying_phonons_scattering": 6, "tunnelling_percent_of_conductivity": 8}, "ground_state": {"method": "r²SCAN", "program": "dft", "energy_above_hull_meV_per_atom": 46, "magnetic_order": "none"}, "notes_on_the_results": {"notes": ["The conductivity would be 8% higher without four-phonon scattering, and unchanged in the relaxation-time approximation.", "Our own correction for the longest sound waves, which phono3py's mesh samples poorly, gives 14% of the conductivity.", "The grains' walls are taken to scatter every phonon. The conductivity in grains includes 0.36 W/(m K) of tunnelling, which was calculated again with the walls' scattering added to the modes' widths. The values by axis within one grain include tunnelling.", "Tunnelling isn't calculated again for the mean values without four-phonon scattering and with one isotope of each element, but is held at 0.36 W/(m K).", "By the fitted force constants, the lowest optical mode at Γ is 117 cm⁻¹, with 93% of its kinetic energy on Y; and the lowest mode of the waves that double the cell, at the zone-boundary point q = (1, 0, 0), is 72 cm⁻¹, moving the atoms mostly along b, with 80% of its kinetic energy on Y. A mode can be low because its atoms are heavy, so these shares needn't show which atom is held most loosely.", "A separate calculation of its harmonic spectrum, by frozen waves, found no imaginary mode at its own wavevectors."]}, "run_times": {"this_property": ["Drawing of randomly displaced supercells: 2 s on 4 vCPUs (Intel Xeon).", "r²SCAN single point, 62 runs: from 8 s (54 atoms, 12 k-points) to 41 s (72 atoms, 6 k-points) on 16 vCPUs, summing to 13 min.", "r²SCAN single point, 20 runs: from 11 s (54 atoms, 4 k-points) to 22 s (72 atoms, 4 k-points) on 4 vCPUs (AMD EPYC), summing to 5.9 min.", "r²SCAN DFPT permittivity and Born charges with their ground state (18 atoms, 48 k-points, further k-points of its own for the field's response): 11 s on 16 vCPUs (AMD EPYC).", "phono3py and FourPhonon, phonon Boltzmann transport with three-phonon scattering and randomly sampled four-phonon processes, after a fit of force constants to given forces (18 atoms, 378 three-phonon q-points): 5.3 min on 16 vCPUs (Intel Xeon).", "Together these used 5.3 vCPU-hours."]}}